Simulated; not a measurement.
{"material": "R-3m CdCN₂(01-12) on P4/nmm BiOCl(001)", "family": "junctions of semiconductors and insulators", "design": {"substrate": "BiOCl", "film": "CdCN2", "fit": 1}, "method": "One abrupt interface between two stoichiometric slabs in vacuum, at 0 K, with the film strained to the substrate. Indices are on the axes of each space group's standard setting. Each crystal was relaxed beforehand in r²SCAN+rVV10 in VASP. The learned potential PET-MAD ranked its faces and endings, and with D3 chose the arrangement, and but for magnetic metals and some other magnets set the film's thinning and inner displacements and each slab's far face, which DFT holds as they are. r²SCAN+rVV10 in our DFT code (PAW, 480 eV, dipole correction) relaxed up to 6 Å on each side of the interface, and the same atoms of each slab alone, for up to three pairs of endings. The values are those of the pair with the highest work of separation less the cost of its two cuts, which is the potential's less what the bare slabs gain in DFT. Band edges are those of the unstrained bulk crystals in HSE06, plus any spin–orbit shift, lined up by the atoms' potentials in each slab's middle, and followed to the interface along any field there. The spin–orbit shifts of BiOCl are HSE06's own, on that build. They're how far the whole zone's edges move, against the mean potential, when the coupling is turned on. The spin–orbit shifts of CdCN₂ are from r²SCAN in VASP.", "check_against_measurements": {"summary": "The valence offsets were compared with published measurements on 103 pairs, whatever face was measured, and the conduction offsets on 40, many of them derived from measured gaps. They were 0.91 and 0.93 eV off (root mean square). Half of the valence offsets were within 0.38 eV, but 19 missed by over 1 eV, and the worst by 3.9 eV. Sorted afterwards, those with a face that is said to be made neutral by a partly filled plane, or with a warning of a field, did no better than predicting no change, and those with a gap of over 6 eV were about 1.2 eV off. The work and the dipole are unchecked. About a fifth of the library was added after this comparison: most of its magnets, ordered alloys and semimetals, every crystal of over 24 atoms, and those with Pr, Nd or a noble gas.", "properties": {"valence offset": {"bar": "missed, with a mean error in a change of 0.92 eV, against a bar of 0.35 and 1.76 for predicting no change", "least_change_taken_as_resolved": "0.95 eV"}, "conduction offset": {"bar": "missed, with a mean error in a change of 0.70 eV, against a bar of 0.35 and 1.42 for predicting no change", "least_change_taken_as_resolved": "0.95 eV"}}}, "known_limit": "Our DFT code often warns that a k-mesh, which is shifted off Γ, lacks the crystal's symmetry. For 107 bulk crystals with that warning, the HSE06 gaps were within 0.1 eV of VASP's. Its effect on the slabs is untested.", "warnings": ["Nothing tests how far the two crystals would react in time, or whether this interface could be grown. Other faces, endings or oxygen contents can give very different values."], "caution": "Some of these results are doubtful; see the notes after them.", "substrate": {"formula": "BiOCl", "space_group": "P4/nmm", "lattice_lengths_A": [3.893, 3.893, 7.352], "face": "(001)", "cells_in_the_ending": 1, "outer_planes_before_relaxing": "Cl, Bi at 1.3 Å, O₂ at 2.6 Å", "on_the_relaxed_bare_face": "each element's outermost atom lies at a depth of 0.0 Å for Cl, 1.4 Å for Bi and 2.6 Å for O", "hse06_gap_eV": 3.24, "r2scan_rvv10_gap_without_spin_orbit_coupling_eV": 3.0, "spin_orbit_coupling_included": true, "bare_ionisation_energy_eV": 8.23, "bare_electron_affinity_eV": 4.98}, "film": {"formula": "CdCN2", "space_group": "R-3m", "lattice_lengths_A": [3.533, 3.533, 14.586], "face": "(01-12)", "cells_in_the_ending": 1, "outer_planes_before_relaxing": "N, CdC at 0.5 Å, N at 1.0 Å, N at 2.8 Å", "on_the_relaxed_bare_face": "each element's outermost atom lies at a depth of 0.0 Å for N, 0.2 Å for C and 0.3 Å for Cd", "note": "The lattice lengths are the unstrained crystal's, and the bare levels the strained film's.", "hse06_gap_eV": 3.6, "r2scan_rvv10_gap_without_spin_orbit_coupling_eV": 2.73, "spin_orbit_coupling_included": true, "bare_ionisation_energy_eV": 5.51, "bare_electron_affinity_eV": 1.92}, "fit": "3 cells of CdCN₂(01-12) on 4 of BiOCl(001), with [01-1-1] along [110], in 60.6 Å² and 156 atoms; the film is strained by +4.4% and +3.9% in the plane and −4.4% along its normal", "values": {"valence_offset_eV": 3.11, "conduction_offset_eV": 3.47, "work_of_separation_J_per_m2": 0.3, "shortest_distance_across_A": 3.02, "interface_dipole_eV": 0.4, "alignment": "staggered (type II), with the lower conduction edge in BiOCl and the higher valence edge in CdCN₂"}, "standard_errors": {"valence_offset_eV": 0.2, "conduction_offset_eV": 0.2, "interface_dipole_eV": 0.2}, "definitions": {"valence_offset_eV": "The film's valence edge less the substrate's.", "conduction_offset_eV": "The film's conduction edge less the substrate's.", "work_of_separation_J_per_m2": "The energy to part the interface into two relaxed slabs, with the film still strained.", "shortest_distance_across_A": "The shortest distance between an atom of the substrate and one of the film.", "interface_dipole_eV": "How far joining raises the film's levels against the substrate's, from where a common vacuum level puts them.", "standard_errors": "Rough allowances for tied endings, a field in a slab, charge in r²SCAN's bands or a semimetal's gap on the k-mesh. They aren't statistical, and leave out the method's own error."}, "search": ["the learned potential PET-MAD, with D3's dispersion, relaxed 32 placings, and has a work of separation of 0.32 J/m² for this one", "BiOCl ends, before relaxing and in one cell of its face, in Cl, Bi at 1.3 Å, O₂ at 2.6 Å", "CdCN₂ ends, before relaxing and in one cell of its face, in N, CdC at 0.5 Å, N at 1.0 Å, N at 2.8 Å"], "other_endings": [], "bonding": "shortest distance across 3.02 Å (Cd–Cl, the film's atom first); contacts within 1.17 times their covalent radii and 0.7 Å of both atoms' shortest: none", "structure": {"cell_A": [[3.893, 3.893, 0.0], [-7.786, 7.786, 0.0], [0.0, 0.0, 53.76]], "symbols": "Cl Bi O O Bi Cl Cl Bi O O Bi Cl Cl Bi O O Bi Cl Cl Bi O O Bi Cl Cl Bi O O Bi Cl Cl Bi O O Bi Cl Cl Bi O O Bi Cl Cl Bi O O Bi Cl Cl Bi O O Bi Cl Cl Bi O O Bi Cl Cl Bi O O Bi Cl Cl Bi O O Bi Cl N Cd C N N Cd C N N Cd C N N Cd C N N Cd C N N Cd C N N Cd C N N Cd C N N Cd C N N Cd C N N Cd C N N Cd C N N Cd C N N Cd C N N Cd C N N Cd C N N Cd C N N Cd C N N Cd C N N Cd C N N Cd C N", "substrate_atoms": 72, "positions_from_the_learned_potential_A": [[-1.95, 3.9, 7.31], [-3.9, 5.84, 8.69], [-3.89, 3.9, 9.94], [-1.95, 5.84, 9.94], [-1.95, 3.9, 11.19], [-3.89, 5.84, 12.53], [-1.95, 3.89, 14.7], [-3.89, 5.84, 16.03], [-3.89, 3.89, 17.29], [-1.95, 5.84, 17.29], [-1.95, 3.89, 18.55], [-3.89, 5.84, 19.88], [-1.95, 3.89, 22.05], [-3.9, 5.85, 23.33], [-3.89, 3.9, 24.63], [-1.96, 5.84, 24.63], [-1.96, 3.89, 25.83], [-4.0, 5.88, 27.33], [-1.95, 7.79, 7.31], [-3.9, 9.73, 8.69], [-3.89, 7.79, 9.94], [-5.84, 5.84, 9.94], [-1.95, 7.79, 11.19], [-3.89, 9.73, 12.53], [-1.95, 7.79, 14.7], [-3.89, 9.73, 16.03], [-3.89, 7.79, 17.29], [-1.95, 9.73, 17.29], [-1.95, 7.79, 18.55], [-3.89, 9.73, 19.88], [-1.95, 7.79, 22.05], [-3.9, 9.73, 23.35], [-3.89, 7.78, 24.6], [-5.83, 5.83, 24.6], [-1.95, 7.79, 25.86], [-3.85, 9.76, 27.11], [-5.84, 7.79, 7.31], [-0.0, 1.95, 8.69], [-0.0, 0.0, 9.94], [1.94, 1.95, 9.94], [-5.84, 7.79, 11.19], [0.0, 1.95, 12.53], [-5.84, 7.79, 14.7], [0.0, 1.95, 16.03], [0.0, 0.0, 17.29], [1.95, 1.95, 17.29], [-5.84, 7.79, 18.55], [0.0, 1.95, 19.88], [-5.84, 7.79, 22.05], [0.0, 1.95, 23.34], [-0.01, 0.02, 24.61], [1.93, 1.96, 24.61], [-5.85, 7.78, 25.84], [0.04, 1.84, 27.33], [1.95, 3.9, 7.31], [-0.0, 5.84, 8.69], [-0.0, 3.9, 9.94], [-1.95, 1.95, 9.94], [1.94, 3.9, 11.19], [-0.0, 5.84, 12.53], [1.95, 3.89, 14.7], [-0.0, 5.84, 16.03], [0.0, 3.89, 17.29], [-1.95, 1.95, 17.29], [1.95, 3.89, 18.55], [-0.0, 5.84, 19.88], [1.95, 3.89, 22.05], [-0.01, 5.84, 23.36], [-0.0, 3.89, 24.63], [-1.94, 1.95, 24.63], [1.95, 3.89, 25.86], [0.03, 5.87, 27.25], [0.33, 3.7, 46.45], [2.66, 3.44, 46.16], [-0.53, 2.85, 46.25], [-1.39, 1.98, 46.01], [0.02, 6.0, 43.84], [-1.46, 1.91, 43.61], [1.78, 2.56, 43.53], [0.94, 1.71, 43.21], [-1.65, 1.77, 41.3], [0.82, 1.56, 40.89], [1.46, 4.8, 40.89], [0.69, 3.94, 40.48], [-2.07, 3.94, 38.61], [0.39, 3.73, 38.19], [-0.26, 0.49, 38.19], [2.86, 3.51, 37.78], [0.1, 3.52, 35.91], [2.57, 3.31, 35.49], [-0.68, 2.66, 35.49], [-1.46, 1.79, 35.08], [-0.14, 5.76, 33.19], [-1.63, 1.65, 32.77], [1.6, 2.3, 32.85], [0.76, 1.46, 32.52], [2.18, 5.5, 30.43], [0.67, 1.39, 30.14], [1.31, 4.63, 30.2], [0.46, 3.78, 30.01], [-2.27, 6.29, 46.45], [0.07, 6.04, 46.16], [-3.12, 5.44, 46.25], [-3.99, 4.58, 46.01], [-2.58, 8.59, 43.84], [-4.06, 4.51, 43.61], [-0.82, 5.15, 43.53], [-1.66, 4.31, 43.21], [-4.24, 4.37, 41.3], [-1.78, 4.16, 40.89], [-1.13, 7.4, 40.89], [-1.91, 6.53, 40.48], [-4.67, 6.54, 38.61], [-2.2, 6.33, 38.19], [-2.85, 3.08, 38.19], [0.26, 6.11, 37.78], [-2.5, 6.11, 35.91], [-0.03, 5.9, 35.49], [-3.28, 5.25, 35.49], [-4.05, 4.39, 35.08], [-2.75, 8.33, 33.19], [-4.24, 4.26, 32.78], [-0.98, 4.91, 32.88], [-1.82, 4.07, 32.58], [-0.39, 8.07, 30.43], [-1.87, 4.01, 30.23], [-1.25, 7.2, 30.2], [-2.1, 6.35, 30.01], [-4.86, 8.89, 46.45], [-2.53, 8.63, 46.16], [-5.72, 8.04, 46.25], [-6.59, 7.17, 46.01], [2.62, 3.4, 43.84], [-6.65, 7.1, 43.61], [-3.41, 7.75, 43.53], [-4.25, 6.9, 43.21], [-6.84, 6.96, 41.3], [-4.37, 6.75, 40.89], [-3.73, 9.99, 40.89], [-4.5, 9.13, 40.48], [0.52, 1.35, 38.61], [-4.8, 8.92, 38.19], [-5.45, 5.68, 38.19], [-2.33, 8.71, 37.78], [-5.09, 8.71, 35.91], [-2.62, 8.5, 35.49], [-5.87, 7.85, 35.49], [-6.65, 6.98, 35.08], [2.43, 3.14, 33.19], [-6.83, 6.84, 32.75], [-3.59, 7.48, 32.85], [-4.43, 6.65, 32.53], [-3.08, 10.59, 30.42], [-4.5, 6.55, 30.15], [-3.95, 9.72, 30.21], [-4.8, 8.87, 30.02]], "relaxed_positions_A": [[-1.95, 3.9, 7.31], [-3.9, 5.84, 8.69], [-3.89, 3.9, 9.94], [-1.95, 5.84, 9.94], [-1.95, 3.9, 11.19], [-3.89, 5.84, 12.53], [-1.95, 3.89, 14.7], [-3.89, 5.84, 16.03], [-3.89, 3.89, 17.29], [-1.95, 5.84, 17.29], [-1.95, 3.89, 18.55], [-3.89, 5.84, 19.88], [-1.95, 3.89, 22.05], [-3.89, 5.85, 23.37], [-3.89, 3.9, 24.65], [-1.95, 5.84, 24.65], [-1.95, 3.89, 25.88], [-3.98, 5.86, 27.29], [-1.95, 7.79, 7.31], [-3.9, 9.73, 8.69], [-3.89, 7.79, 9.94], [-5.84, 5.84, 9.94], [-1.95, 7.79, 11.19], [-3.89, 9.73, 12.53], [-1.95, 7.79, 14.7], [-3.89, 9.73, 16.03], [-3.89, 7.79, 17.29], [-1.95, 9.73, 17.29], [-1.95, 7.79, 18.55], [-3.89, 9.73, 19.88], [-1.95, 7.79, 22.05], [-3.9, 9.73, 23.39], [-3.89, 7.78, 24.63], [-5.83, 5.84, 24.62], [-1.95, 7.79, 25.89], [-3.85, 9.77, 27.13], [-5.84, 7.79, 7.31], [-0.0, 1.95, 8.69], [-0.0, 0.0, 9.94], [1.94, 1.95, 9.94], [-5.84, 7.79, 11.19], [0.0, 1.95, 12.53], [-5.84, 7.79, 14.7], [0.0, 1.95, 16.03], [0.0, 0.0, 17.29], [1.95, 1.95, 17.29], [-5.84, 7.79, 18.55], [0.0, 1.95, 19.88], [-5.84, 7.79, 22.05], [0.01, 1.95, 23.37], [-0.0, 0.01, 24.63], [1.94, 1.96, 24.63], [-5.85, 7.78, 25.88], [0.02, 1.86, 27.29], [1.95, 3.9, 7.31], [-0.0, 5.84, 8.69], [-0.0, 3.9, 9.94], [-1.95, 1.95, 9.94], [1.94, 3.9, 11.19], [0.0, 5.84, 12.53], [1.95, 3.89, 14.7], [0.0, 5.84, 16.03], [0.0, 3.89, 17.29], [-1.95, 1.95, 17.29], [1.95, 3.89, 18.55], [0.0, 5.84, 19.88], [1.95, 3.89, 22.05], [-0.0, 5.84, 23.4], [-0.01, 3.89, 24.65], [-1.94, 1.95, 24.65], [1.95, 3.89, 25.89], [0.03, 5.88, 27.23], [0.31, 3.68, 46.45], [2.65, 3.42, 46.17], [-0.54, 2.83, 46.25], [-1.41, 1.96, 46.01], [0.01, 5.98, 43.84], [-1.48, 1.89, 43.62], [1.76, 2.54, 43.53], [0.93, 1.7, 43.22], [-1.66, 1.75, 41.31], [0.8, 1.54, 40.89], [1.45, 4.78, 40.9], [0.67, 3.92, 40.48], [-2.09, 3.92, 38.61], [0.38, 3.71, 38.2], [-0.27, 0.47, 38.2], [2.84, 3.5, 37.78], [0.09, 3.5, 35.91], [2.55, 3.29, 35.5], [-0.69, 2.64, 35.5], [-1.47, 1.77, 35.08], [-0.14, 5.75, 33.18], [-1.64, 1.65, 32.8], [1.59, 2.29, 32.85], [0.75, 1.45, 32.53], [2.18, 5.5, 30.43], [0.67, 1.4, 30.21], [1.31, 4.63, 30.18], [0.46, 3.78, 29.97], [-2.28, 6.28, 46.45], [0.05, 6.02, 46.17], [-3.13, 5.43, 46.25], [-4.0, 4.56, 46.01], [-2.59, 8.57, 43.84], [-4.07, 4.49, 43.62], [-0.83, 5.14, 43.53], [-1.67, 4.29, 43.22], [-4.26, 4.35, 41.31], [-1.79, 4.14, 40.89], [-1.14, 7.38, 40.9], [-1.92, 6.51, 40.48], [-4.68, 6.52, 38.61], [-2.21, 6.31, 38.2], [-2.87, 3.06, 38.2], [0.25, 6.09, 37.78], [-2.51, 6.1, 35.91], [-0.04, 5.88, 35.5], [-3.29, 5.23, 35.5], [-4.07, 4.37, 35.08], [-2.75, 8.32, 33.18], [-4.24, 4.25, 32.8], [-0.98, 4.91, 32.87], [-1.82, 4.06, 32.56], [-0.38, 8.07, 30.43], [-1.87, 4.02, 30.26], [-1.25, 7.2, 30.18], [-2.1, 6.35, 29.97], [-4.88, 8.87, 46.45], [-2.54, 8.61, 46.17], [-5.73, 8.02, 46.25], [-6.6, 7.15, 46.01], [2.6, 3.38, 43.84], [-6.67, 7.08, 43.62], [-3.43, 7.73, 43.53], [-4.26, 6.89, 43.22], [-6.85, 6.94, 41.31], [-4.39, 6.73, 40.89], [-3.74, 9.97, 40.9], [-4.52, 9.11, 40.48], [0.51, 1.33, 38.61], [-4.81, 8.9, 38.2], [-5.46, 5.66, 38.2], [-2.35, 8.69, 37.78], [-5.1, 8.69, 35.91], [-2.64, 8.48, 35.5], [-5.88, 7.83, 35.5], [-6.66, 6.96, 35.08], [2.42, 3.14, 33.18], [-6.84, 6.83, 32.78], [-3.59, 7.48, 32.85], [-4.43, 6.64, 32.53], [-3.1, 10.57, 30.43], [-4.49, 6.56, 30.21], [-3.97, 9.7, 30.21], [-4.82, 8.85, 30.0]], "largest_force_eV_per_A": 0.059}, "notes_on_the_results": {"warnings": ["In r²SCAN's narrower gaps the two crystals' bands overlap, so charge that passes between them may make the offsets too small.", "The comparison with measurements had no search of the whole zone, and took every spin–orbit shift from r²SCAN, so it doesn't test how the edges of BiOCl are found here."]}, "run_times": ["structure search with the learned potential PET-MAD and D3 (156 atoms): 325 s on 16 vCPUs (Intel Xeon).", "r²SCAN+rVV10 potentials and edges of a bulk crystal in our DFT code, 2 runs (4 to 6 atoms): 4 s each on 16 vCPUs (AMD EPYC).", "HSE06 band edges of a bulk crystal in our DFT code, 2 runs (4 to 6 atoms): 6 s each on 16 vCPUs (AMD EPYC).", "r²SCAN+rVV10 relaxation of a slab in our DFT code, 3 runs (72 to 156 atoms): 50 to 2,347 s each on 16 vCPUs (Intel Xeon).", "r²SCAN+rVV10 single point of a slab in our DFT code, 3 runs (72 to 156 atoms): 59 to 162 s each on 16 vCPUs (Intel Xeon).", "HSE06 band edges of BiOCl, at listed points and over the zone, in our DFT code (6 atoms): 12 s on 16 vCPUs (AMD EPYC).", "HSE06 band edges of BiOCl over the zone, without and with spin–orbit coupling, each started from r²SCAN, in our DFT code (6 atoms): 32 s on 16 vCPUs (Intel Xeon).", "HSE06 band edges of CdCN₂, at listed points and over the zone, in our DFT code (4 atoms): 9 s on 16 vCPUs (AMD EPYC)."]}